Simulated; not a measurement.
{"formula": "AgTaSe3", "space_group": "Cmcm", "property": "Bader charges", "method": {"name": "r²SCAN, with Bader's analysis of the density", "program": "our DFT code", "known_error": "In our tests on over 100 crystals, our DFT code's and VASP's mean charges of an element differed by 0.01 e in the median, and by about 0.3 e at most, in perchlorates, where our DFT code's match a calculation with all the electrons."}, "notes": ["A Bader charge is not an oxidation state: in a salt it's usually smaller, and in an alloy it also counts how the atoms share the space.", "Our own script averages the atoms' charges, and gives any maximum of the density on a bond between two like atoms of a non-metal or metalloid to those atoms.", "Electrons between the atoms, as in an electride, count as an atom's unless the density has a maximum there.", "The values leave out spin–orbit coupling.", "The remaining notes are on the crystal's structure and ground state.", "r²SCAN puts Cu's and Ag's filled d levels too high, so such a compound's gap is typically 0.6 to 1.1 eV too narrow, and can close."], "values": {"mean_charges_e": {"Ag": 0.36, "Ta": 1.83, "Se": -0.73}, "mean_basin_volumes_Å3": {"Ag": 21.8, "Ta": 13.2, "Se": 24.0}}, "structure": {"cell": {"a": 3.541, "b": 14.707, "c": 8.212}, "sites": [["Ag", "4a", 0, 0, 0], ["Ta", "4c", 0, 0.2624, 0.25], ["Se", "4c", 0, 0.898, 0.25], ["Se", "8f", 0, 0.3288, 0.5696]], "relaxed_in": "r²SCAN", "starting_structure": "a guess, made by putting other elements into another crystal's structure, and relaxing or resizing it with learned potentials"}, "ground_state": {"method": "r²SCAN", "program": "our DFT code", "energy_above_hull_meV_per_atom": 40, "magnetic_order": "none"}, "run_times": {"this_property": ["Our DFT code, r²SCAN single point with Bader charges (10 atoms, 450 k-points): 59 s on 4 vCPUs (AMD EPYC)."]}}